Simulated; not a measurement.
{"series": "Wet etching by H₃O⁺ (hydrolysis), with 3 further water molecules: Si–H, with SiH₃ or GeH₃ on the centre", "what_changes": "the number of GeH₃ groups on the centre", "about": "These values are gathered from the members' own records, and the series may have further members that aren't given here. A pair of members is compared in the methods that have both. The methods disagree on it if two put it in opposite orders, each by more than any stated margin, and it's otherwise too close to tell if one is within that margin. Signs are counted likewise. A percentage is null where the mean size is within the margin. Agreement between methods doesn't show that they're right.", "quantities": [{"quantity": "the free-energy barrier at 25 °C, in kJ/mol, as the largest rise from the separate reactants, their complex or an intermediate", "methods_and_checks": ["Each cluster is a free molecule, whose name gives the bond that breaks after a dash, or as atoms 1 and 2 of its SMILES, and one step's rate isn't a film's etch rate. The functionals' values are def2-TZVPD single points by PySCF 2.15.1, in SMD water unless another continuum is named, on B3LYP-D4's structures, which a learned potential proposed, and with B3LYP-D4's vibrations. Any CCSD(T) is Psi4 1.11's DLPNO, with MP2's correction to the basis limit and ωB97M-V's solvation. The separate reactants are the cluster alone, and the etchant with its waters, each at 1 mol/L but for water, which is pure. Every method's barrier is along the path whose top is the lowest found by ωB97M-V, though it may start from a minimum beside that path, and every method's highest free energy is on that same path, which needn't be the lowest by the other methods. These calculations missed their check against measurements. ωB97M-V's barriers are 13 kJ/mol (17%) off on average for molecules in water, and order 49 of 53 clearly different pairs rightly, but its differences are about as far off as the measured ones are large. Against films' etch rates it's 27 kJ/mol (30%) off for Si, Ge and their compounds, and 44 (54%) too low for metals' oxides. It orders only 24 of 35 clear pairs of films rightly, and wrongly makes nitride faster than silica in dilute HF, and Ge slower than Si in H₂O₂.", "H₃O⁺ has to stay beside the bond, and one of its own few waters attacks, so its barrier is probably higher than in a bath. ", "Water's own path also runs in such a bath, so a barrier above water's doesn't mean that this etchant slows the step."], "members": [{"member": "Si(SiH₃)₃–H", "note": "Direct.", "PBE0-D3(BJ)": 130.6, "r²SCAN-D4": 125.3, "LC-ωPBE-D3(BJ)": 136.7, "CCSD(T)": 150.5}, {"member": "Si(GeH₃)₃–H", "note": "Direct.", "PBE0-D3(BJ)": 134.5, "r²SCAN-D4": 130.5, "LC-ωPBE-D3(BJ)": 140.1, "ωB97M-V in C-PCM": 158.6}]}, {"quantity": "the path's highest free energy above the separate reactants at 25 °C, in kJ/mol", "methods_and_checks": ["Each cluster is a free molecule, whose name gives the bond that breaks after a dash, or as atoms 1 and 2 of its SMILES, and one step's rate isn't a film's etch rate. The functionals' values are def2-TZVPD single points by PySCF 2.15.1, in SMD water unless another continuum is named, on B3LYP-D4's structures, which a learned potential proposed, and with B3LYP-D4's vibrations. Any CCSD(T) is Psi4 1.11's DLPNO, with MP2's correction to the basis limit and ωB97M-V's solvation. The separate reactants are the cluster alone, and the etchant with its waters, each at 1 mol/L but for water, which is pure. Every method's barrier is along the path whose top is the lowest found by ωB97M-V, though it may start from a minimum beside that path, and every method's highest free energy is on that same path, which needn't be the lowest by the other methods. These calculations missed their check against measurements. ωB97M-V's barriers are 13 kJ/mol (17%) off on average for molecules in water, and order 49 of 53 clearly different pairs rightly, but its differences are about as far off as the measured ones are large. Against films' etch rates it's 27 kJ/mol (30%) off for Si, Ge and their compounds, and 44 (54%) too low for metals' oxides. It orders only 24 of 35 clear pairs of films rightly, and wrongly makes nitride faster than silica in dilute HF, and Ge slower than Si in H₂O₂.", "H₃O⁺ has to stay beside the bond, and one of its own few waters attacks, so its barrier is probably higher than in a bath. ", "Water's own path also runs in such a bath, so a barrier above water's doesn't mean that this etchant slows the step."], "members": [{"member": "Si(SiH₃)₃–H", "PBE0-D3(BJ)": 130.6, "r²SCAN-D4": 125.3, "LC-ωPBE-D3(BJ)": 136.7, "CCSD(T)": 150.5}, {"member": "Si(GeH₃)₃–H", "PBE0-D3(BJ)": 134.5, "r²SCAN-D4": 130.5, "LC-ωPBE-D3(BJ)": 140.1, "ωB97M-V in C-PCM": 158.6}]}]}